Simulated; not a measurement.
{"material": "amorphous Si₆₀Sr₄₀ oxynitride with 37% N", "family": "silicate, aluminate and oxynitride glasses", "design": {"Al": 0, "Mg": 0, "Sr": 40, "La": 0, "Y": 0, "Sc": 0, "Ta": 0, "Ti": 0, "nitrogen": 37}, "nominal_atomic_percent": {"Si": 25.53, "Sr": 17.02, "O": 36.19, "N": 21.26}, "method": "One small cell of this glass, which a learned potential quenched from the melt. r²SCAN in the DFT code relaxed the atoms without spin, in a cell whose volume the potential had set, and HSE06 was run on the result. A gap lies between a cell's highest filled and lowest empty levels at Γ, so tail and defect states count. The formation energy is from the elements' crystals and O₂ and N₂ molecules, with no correction. The quench is many orders of magnitude faster than any real melt's, and the glass has no hydrogen or pores, so a deposited film may be denser or lighter. This composition may crystallise, unmix or lose nitrogen when it is really melted.", "check_against_measurements": "None of these values has been checked against measurements.", "atoms_in_the_cell": {"N": 16, "O": 29, "Si": 20, "Sr": 13}, "shows_crystalline_order": false, "formation_energy_ev_per_atom": -2.408, "r2scan_gap_ev": 3.28, "hse06_gap_ev": 4.141, "relaxation": {"converged": true, "steps": 19, "energy_change_ev": -0.212, "largest_force_left_ev_per_angstrom": 0.058}, "structure_from_the_learned_potential": {"cubic_cell_side_angstrom": 10.411, "positions_angstrom": {"N": [[5.254, 7.784, 4.445], [5.61, 10.378, 5.67], [7.345, 6.708, 9.074], [3.456, 7.475, 1.931], [1.324, 6.882, 10.267], [5.176, 2.587, 6.79], [1.602, 6.909, 7.305], [0.913, 5.304, 5.436], [9.095, 6.771, 6.792], [0.943, 8.386, 2.308], [3.787, 5.754, 5.607], [2.46, 7.99, 4.635], [9.718, 0.139, 1.736], [1.688, 0.209, 3.312], [3.857, 7.3, 9.326], [9.981, 10.41, 9.328]], "O": [[4.484, 9.685, 3.225], [5.791, 7.96, 0.665], [6.335, 6.309, 6.629], [1.288, 2.105, 9.236], [1.587, 3.054, 3.88], [10.265, 9.192, 4.744], [6.344, 2.267, 4.344], [9.304, 3.758, 4.104], [7.286, 8.726, 7.142], [7.23, 9.684, 3.587], [2.743, 4.892, 8.745], [7.916, 6.458, 1.308], [4.291, 2.146, 9.366], [5.912, 0.321, 8.215], [7.653, 0.877, 0.07], [1.579, 5.51, 2.142], [6.084, 5.199, 4.276], [6.248, 2.753, 1.14], [6.825, 2.771, 8.883], [0.222, 2.617, 6.004], [4.704, 5.412, 0.758], [8.22, 8.801, 0.335], [3.611, 1.688, 4.809], [8.691, 3.396, 0.182], [1.959, 10.24, 8.098], [3.312, 2.203, 2.23], [10.251, 4.646, 7.958], [8.135, 0.776, 6.625], [1.884, 0.059, 0.478]], "Si": [[0.104, 5.867, 6.926], [4.419, 7.014, 0.524], [0.369, 3.739, 4.818], [7.601, 7.115, 7.464], [6.843, 10.281, 6.901], [5.353, 6.27, 5.25], [8.969, 10.286, 0.246], [2.269, 6.447, 5.693], [3.827, 8.137, 3.481], [7.377, 2.495, 0.051], [0.914, 10.094, 1.777], [2.363, 6.497, 8.966], [1.753, 7.004, 1.509], [5.215, 1.69, 5.343], [1.201, 0.474, 9.388], [5.813, 9.416, 4.25], [2.525, 1.702, 3.545], [7.28, 7.46, 0.161], [5.466, 1.933, 8.301], [1.24, 9.015, 3.947]], "Sr": [[10.186, 9.084, 7.19], [7.432, 3.912, 5.867], [3.814, 8.975, 7.441], [5.232, 5.056, 8.729], [9.482, 2.32, 8.194], [9.584, 5.583, 10.058], [2.487, 2.929, 7.173], [3.732, 4.642, 3.115], [8.934, 1.044, 4.163], [2.473, 3.546, 0.309], [4.91, 0.699, 1.115], [8.836, 8.143, 2.847], [7.438, 4.347, 2.464]]}}, "structure_relaxed_by_dft": {"cubic_cell_side_angstrom": 10.411, "positions_angstrom": {"N": [[5.324, 7.782, 4.365], [5.518, 10.361, 5.691], [7.235, 6.942, 9.009], [3.449, 7.513, 1.906], [1.354, 6.622, 10.329], [5.001, 2.447, 6.893], [1.7, 6.807, 7.316], [0.963, 5.226, 5.446], [9.204, 6.696, 7.023], [0.882, 8.275, 2.289], [3.885, 5.693, 5.532], [2.489, 7.93, 4.611], [9.741, 0.145, 1.702], [1.621, 0.103, 3.282], [3.864, 7.28, 9.351], [9.963, 0.031, 9.265]], "O": [[4.439, 9.703, 3.264], [5.756, 8.145, 0.675], [6.413, 6.357, 6.565], [1.285, 2.08, 9.278], [1.331, 2.895, 3.769], [10.281, 9.074, 4.765], [5.748, 2.363, 4.274], [9.219, 3.768, 4.141], [7.475, 8.806, 6.915], [7.186, 9.844, 3.601], [2.883, 4.819, 8.84], [7.916, 6.618, 1.196], [4.366, 1.808, 9.546], [6.092, 0.28, 8.211], [7.706, 1.048, 0.081], [1.781, 5.449, 2.294], [6.224, 5.234, 4.228], [6.307, 2.914, 1.216], [6.74, 2.834, 8.892], [0.164, 2.59, 6.006], [4.922, 5.553, 0.807], [8.156, 8.957, 0.303], [3.283, 1.554, 4.962], [8.652, 3.589, 0.102], [1.969, 10.217, 8.109], [3.248, 2.164, 2.3], [0.09, 4.55, 8.001], [8.029, 0.996, 6.438], [1.842, 10.349, 0.443]], "Si": [[0.221, 5.784, 6.966], [4.46, 7.102, 0.545], [0.304, 3.699, 4.813], [7.641, 7.19, 7.402], [6.881, 10.338, 6.793], [5.437, 6.282, 5.193], [8.966, 10.384, 0.206], [2.357, 6.379, 5.659], [3.851, 8.115, 3.456], [7.359, 2.64, 0.053], [0.908, 9.987, 1.743], [2.419, 6.406, 9.008], [1.786, 6.896, 1.56], [4.898, 1.615, 5.413], [1.203, 0.455, 9.385], [5.787, 9.455, 4.247], [2.389, 1.625, 3.559], [7.215, 7.641, 0.111], [5.447, 1.823, 8.385], [1.23, 8.896, 3.918]], "Sr": [[10.358, 8.989, 7.217], [7.201, 3.608, 5.753], [3.915, 9.047, 7.63], [5.284, 5.125, 8.787], [9.465, 2.325, 8.195], [9.46, 5.784, 9.796], [2.389, 3.013, 7.265], [4.107, 4.45, 3.029], [9.245, 0.987, 4.14], [2.127, 3.662, 0.458], [5.009, 0.774, 1.281], [8.739, 8.252, 2.789], [7.636, 4.566, 2.36]]}}, "run_times": ["a learned potential's quench at 7 K/ps in LAMMPS, 4 melts to a run, 4 runs (397 to 404 atoms): 2,644 to 3,862 s each on 4 vCPUs (AMD EPYC, Intel Xeon).", "a learned potential's quench of 6 small cells in LAMMPS (82 atoms): 205 s on 4 vCPUs (AMD EPYC).", "r²SCAN relaxation, 6 runs (78 to 82 atoms): 17 to 93 s each on 16 vCPUs (AMD EPYC, Intel Xeon).", "r²SCAN single point, 6 runs (78 to 82 atoms): 7 to 28 s each on 16 vCPUs (AMD EPYC, Intel Xeon).", "HSE06 single point, 6 runs (78 to 82 atoms): 12 to 22 s each on 16 vCPUs (AMD EPYC, Intel Xeon)."]}